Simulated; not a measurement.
{"series": "Paramagnetic Ir on a cation's site, where that cation's formal charge and the defect's charge add to +5, with S = 1", "what_changes": "the host or the site, and with them perhaps the atom that holds the spin", "about": "These values are gathered from the members' own records, and the series may have further members that aren't given here. A pair of members is compared in the methods that have both. The methods disagree on it if two put it in opposite orders, each by more than any stated margin, and it's otherwise too close to tell if one is within that margin. Signs are counted likewise. A percentage is null where the mean size is within the margin. Agreement between methods doesn't show that they're right.", "quantities": [{"quantity": "the isotropic hyperfine coupling of ¹⁹³Ir, in MHz", "methods_and_checks": ["These are calculated by DFT in VASP, in HSE06, a dielectric-dependent PBE0, r²SCAN and PBEsol, all at HSE06's static structure, with no spin–orbit coupling. Even in the hybrids, a small isotropic part can be off by tens of per cent or more for that reason, as each record's tests on radicals show. Each cell has one k-point. For the same spin density a coupling goes as 1/S. Against measured couplings, HSE06's median error in size was 7% for nuclei other than transition-metal guests' own, which passed our check, and 39% for those, which missed it: d³ and d⁵ ions were too small, and the d⁷ and d⁸ ions of Co, Ni and Cu too large."], "members": [{"member": "Ir_Al(+2) in α-Al₂O₃", "note": "the PAW file's error in its metal's a is large", "HSE06": -77.3, "DD-PBE0": -92.3, "PBEsol": -47.5}, {"member": "Ir_Ga(+2) in β-Ga₂O₃", "note": "on site 2 of Ga's 2 kinds (6 O at a mean 2.00 Å in the crystal); the PAW file's error in its metal's a is large", "HSE06": -76.6, "DD-PBE0": -84.7}, {"member": "Ir_Ge(+1) in rutile GeO₂", "note": "the PAW file's error in its metal's a is large", "HSE06": -80.4, "DD-PBE0": -86.0, "PBEsol": -49.8}, {"member": "Ir_In(+2) in bixbyite In₂O₃", "note": "on site 1 of In's 2 kinds (6 O at a mean 2.18 Å in the crystal); the PAW file's error in its metal's a is large", "HSE06": -71.9, "DD-PBE0": -76.4, "PBEsol": -41.5}, {"member": "Ir_Sn(+1) in rutile SnO₂", "note": "the PAW file's error in its metal's a is large", "HSE06": -81.0, "DD-PBE0": -86.4, "PBEsol": -50.6}, {"member": "Ir_Ti(+1) in rutile TiO₂", "note": "its own record has a further note; the PAW file's error in its metal's a is large. The energy changes little in HSE06 as the spin is shared otherwise among its atoms, so a real centre may share it otherwise, or show an average."}, {"member": "Ir_Ti(+1) in tetragonal SrTiO₃", "note": "its own record has a further note; the PAW file's error in its metal's a is large", "HSE06": -77.4, "DD-PBE0": -74.2, "PBEsol": -47.0}, {"member": "Ir_Zr(+1) in monoclinic ZrO₂", "note": "another state is close; a small coupling of Zr is rough; the PAW file's error in its metal's a is large", "HSE06": -76.2, "DD-PBE0": -77.5, "PBEsol": -46.1}]}, {"quantity": "the net spin in the space that is nearer to the guest than to any other atom, in electrons", "methods_and_checks": ["These are calculated by DFT in VASP, in HSE06, a dielectric-dependent PBE0, r²SCAN and PBEsol, all at HSE06's static structure, with no spin–orbit coupling. Even in the hybrids, a small isotropic part can be off by tens of per cent or more for that reason, as each record's tests on radicals show. Each cell has one k-point. For the same spin density a coupling goes as 1/S. Against measured couplings, HSE06's median error in size was 7% for nuclei other than transition-metal guests' own, which passed our check, and 39% for those, which missed it: d³ and d⁵ ions were too small, and the d⁷ and d⁸ ions of Co, Ni and Cu too large."], "members": [{"member": "Ir_Al(+2) in α-Al₂O₃", "note": "the PAW file's error in its metal's a is large", "HSE06": 1.224, "DD-PBE0": 1.272, "r²SCAN": 1.133, "PBEsol": 1.045}, {"member": "Ir_Ga(+2) in β-Ga₂O₃", "note": "on site 2 of Ga's 2 kinds (6 O at a mean 2.00 Å in the crystal); the PAW file's error in its metal's a is large", "HSE06": 1.202, "DD-PBE0": 1.217, "r²SCAN": 1.107, "PBEsol": 1.015}, {"member": "Ir_Ge(+1) in rutile GeO₂", "note": "the PAW file's error in its metal's a is large", "HSE06": 1.163, "DD-PBE0": 1.166, "r²SCAN": 1.073, "PBEsol": 0.99}, {"member": "Ir_In(+2) in bixbyite In₂O₃", "note": "on site 1 of In's 2 kinds (6 O at a mean 2.18 Å in the crystal); the PAW file's error in its metal's a is large", "HSE06": 1.258, "DD-PBE0": 1.251, "r²SCAN": 1.152, "PBEsol": 1.04}, {"member": "Ir_Sn(+1) in rutile SnO₂", "note": "the PAW file's error in its metal's a is large", "HSE06": 1.223, "DD-PBE0": 1.222, "r²SCAN": 1.13, "PBEsol": 1.04}, {"member": "Ir_Ti(+1) in rutile TiO₂", "note": "its own record has a further note; the PAW file's error in its metal's a is large. The energy changes little in HSE06 as the spin is shared otherwise among its atoms, so a real centre may share it otherwise, or show an average.", "HSE06": 1.179, "DD-PBE0": 1.104, "r²SCAN": 1.072, "PBEsol": 0.964}, {"member": "Ir_Ti(+1) in tetragonal SrTiO₃", "note": "its own record has a further note; the PAW file's error in its metal's a is large", "HSE06": 1.168, "DD-PBE0": 1.127, "r²SCAN": 1.078, "PBEsol": 0.979}, {"member": "Ir_Zr(+1) in monoclinic ZrO₂", "note": "another state is close; a small coupling of Zr is rough; the PAW file's error in its metal's a is large", "HSE06": 1.264, "DD-PBE0": 1.242, "r²SCAN": 1.183, "PBEsol": 1.098}], "agreement": {"margin": 0.02, "all methods": {"on_each_member's_sign": {"agree": 8, "disagree": 0}, "on_each_pair's_order": {"agree": 18, "disagree": 2, "too_close_to_tell": 8}}, "DD-PBE0 against HSE06": {"on_each_member's_sign": {"agree": 8, "disagree": 0}, "on_each_pair's_order": {"agree": 19, "disagree": 2, "too_close_to_tell": 7}, "mean_difference": -0.01, "mean_absolute_difference_as_percent_of_the_mean_size": 2.2, "mean_absolute_difference_in_changes_between_members_as_percent_of_their_mean_size": 93.1}, "r²SCAN against HSE06": {"on_each_member's_sign": {"agree": 8, "disagree": 0}, "on_each_pair's_order": {"agree": 22, "disagree": 0, "too_close_to_tell": 6}, "mean_difference": -0.0941, "mean_absolute_difference_as_percent_of_the_mean_size": 7.8, "mean_absolute_difference_in_changes_between_members_as_percent_of_their_mean_size": 21.2}, "PBEsol against HSE06": {"on_each_member's_sign": {"agree": 8, "disagree": 0}, "on_each_pair's_order": {"agree": 21, "disagree": 0, "too_close_to_tell": 7}, "mean_difference": -0.189, "mean_absolute_difference_as_percent_of_the_mean_size": 15.6, "mean_absolute_difference_in_changes_between_members_as_percent_of_their_mean_size": 46.3}}}]}